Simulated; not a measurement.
{"formula": "Sc10Ga3Ge3", "space_group": "P-62m", "property": "plasma frequency and Fermi velocity", "method": {"name": "r²SCAN", "program": "The DFT code and BoltzTraP2 26.3.1", "known_error": "In our tests on 28 metals, its plasma frequencies missed the measured ones by 13% in the median and were mostly too high, most of all in the magnets Fe and FeSn, at 1.7 and 2.6 times the measured."}, "notes": ["BoltzTraP2 interpolated the bands from 171 irreducible k-points. The sums over the Fermi surface are at 300 K, without spin–orbit coupling. The plasma frequency is Drude's, unscreened. All electrons are taken to have one mean free path λ, which isn't calculated. Correlations that make electrons heavier are left out.", "These are the figures of the magnetic order that is given, and can change much with that order."], "caution": "The crystal's structure or ground state is in some doubt; see the notes after the results.", "values": {"plasma_frequency_eV": 1.18, "rms_fermi_velocity_1e5_m_per_s": 1.54, "resistivity_times_mean_free_path_1e-16_ohm_m2": 58.9, "lowest_plasma_frequency_eV": 1.07, "highest_plasma_frequency_eV": 1.24, "resistivity_times_mean_free_path_along_best_axis_1e-16_ohm_m2": 54.4, "resistivity_times_mean_free_path_along_worst_axis_1e-16_ohm_m2": 70.7, "spin_polarisation_of_current_percent": 1}, "structure": {"cell": {"a": 7.966, "c": 5.992}, "sites": [["Sc", "3f", 0.2419, 0, 0], ["Sc", "3g", 0.7582, 0, 0.5], ["Sc", "4h", "1/3", "2/3", 0.2465], ["Ga", "3f", 0.6034, 0, 0], ["Ge", "3g", 0.3956, 0, 0.5]], "relaxed_in": "r²SCAN", "starting_structure": "a guess, made by putting other elements into another crystal's structure, and relaxing or resizing it with learned potentials"}, "ground_state": {"method": "r²SCAN", "program": "dft", "energy_above_hull_meV_per_atom": 0, "magnetic_order": "ferromagnetic", "kind_of_order_is_decided_in_this_method": false}, "notes_on_the_results": {"notes": ["The plasma frequency is 1.24 eV in the ab plane and 1.07 along c, with a root mean square of 1.18.", "The resistivity times λ is 54.4 × 10⁻¹⁶ Ω m² in the ab plane and 70.7 along c, with a harmonic mean of 58.9.", "The mean plasma frequency is 0.84 eV for the majority spin and 0.83 eV for the minority spin, which add in squares. In these sums the two spins have 0.23 and 0.24 states per eV and atom, with root-mean-square velocities of 1.57 and 1.51 × 10⁵ m/s. With one relaxation time, the current's spin polarisation is 1%, in favour of the majority spin.", "The remaining notes are on the crystal's structure and ground state.", "The magnetic order is undecided, since the lowest states are too close to rank with confidence. DFT often gives a metal weak moments that the real one lacks, so this one's may not be real."]}, "run_times": {"this_property": ["r²SCAN single point with band energies, 5 runs (16 atoms, 441 k-points, spin-polarised): from 47 s (bands at 35 k-points) to 1.7 min (bands at 320 k-points) on 16 vCPUs (AMD EPYC), summing to 6.4 min.", "BoltzTraP2, band interpolation and Boltzmann transport, 3 runs (16 atoms): from 4 s (20 bands, 171 irreducible k-points) to 6 s (19 bands, 72 irreducible k-points) on 4 vCPUs (AMD EPYC), summing to 15 s.", "Together these used 1.7 vCPU-hours."]}}